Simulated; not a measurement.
{"material": "P4/nmm TaMoN(001) on I4/mmm Ba₃In₂O₆(001)", "family": "metals on semiconductors and insulators", "design": {"substrate": "Ba3In2O6", "film": "TaMoN", "fit": 1}, "method": "One abrupt interface between two stoichiometric slabs in vacuum, at 0 K, with the film strained to the substrate. Indices are on the axes of each space group's standard setting. Each crystal was relaxed beforehand in r²SCAN+rVV10 in VASP. The learned potential PET-MAD ranked its faces and endings, and with D3 chose the arrangement, and but for magnetic metals and some other magnets set the film's thinning and inner displacements and each slab's far face, which DFT holds as they are. r²SCAN+rVV10 in our DFT code (PAW, 480 eV, dipole correction) relaxed up to 6 Å on each side of the interface, and the same atoms of each slab alone, for up to three pairs of endings. The values are those of the pair with the highest work of separation less the cost of its two cuts, which is the potential's less what the bare slabs gain in DFT. Band edges are those of the unstrained bulk crystals in HSE06, plus any spin–orbit shift from r²SCAN in VASP, lined up by the atoms' potentials in each slab's middle, and followed to the interface along any field there.", "check_against_measurements": {"summary": "The barriers were compared with published measurements on 249 pairs, whatever face was measured and with a pair's two barriers related by its measured gap, and were 0.45 eV off for electrons and 0.53 for holes (root mean square), with the largest misses on wide gaps. Their differences between two substrates under one metal beat predicting none, though for electrons only narrowly without the gaps of over 5 eV, but those between two metals on one substrate didn't: they were 0.44 eV off against 0.38, though 70% of those measured at 0.2 eV or more had the right sign. The works were compared with those of 62 pairs, mostly from liquid drops on ceramics or glass and then raised by 28% (the median by which the solid metals' calculated surface energies exceed their liquids' measured surface tensions), and were 0.76 J/m² too high on average, most of all on nitrides, SiC and diamond, and their differences were worse than predicting none (1.04 against 0.54 J/m²). The dipole is unchecked. Where two metals' barriers were calculated to differ by 0.65 eV or more, the measured difference was typically a third of that, so a ranking of metals is the calculation's, and may not hold in real contacts. The 25 electron barriers that were calculated at 0.6 eV or less, with 1.5 eV or more for holes, were 0.5 eV too low on average. About a fifth of the library was added after this comparison: most of its magnets, ordered alloys and semimetals, every crystal of over 24 atoms, and those with Pr, Nd or a noble gas. Eleven electron barriers with those metals, seven of them Cr's, were then 0.77 eV off, or 0.43 without Cr on BN, which was 2.2 eV too low. Three more were stopped unfinished.", "properties": {"electron barrier": {"bar": "missed, with an error in a change of substrate of 0.63 eV, against a bar of 0.40 and 1.31 for predicting no change", "least_change_taken_as_resolved": "0.65 eV"}, "hole barrier": {"bar": "missed, with an error in a change of substrate of 0.80 eV, against a bar of 0.40 and 1.71 for predicting no change", "least_change_taken_as_resolved": "0.8 eV"}}, "failed": {"a barrier's change between two metals on one substrate": "an error of 0.44 eV, against a bar of 0.40 and 0.38 for predicting no change", "work of separation": "an error in a change of 1.04 J/m², against a bar of 0.45 and 0.54 for predicting no change"}}, "known_limit": "Against measurements of liquid metals on crystals with a gap, this method's works of separation did worse than predicting no change. They are those of ideal, clean faces, and can be many times the measured ones, above all on diamond, SiC and nitrides. Our DFT code often warns that a k-mesh, which is shifted off Γ, lacks the crystal's symmetry. For 107 bulk crystals with that warning, the HSE06 gaps were within 0.1 eV of VASP's. Its effect on the slabs is untested.", "warnings": ["Nothing tests how far the two crystals would react in time, or whether this interface could be grown. Other faces, endings or oxygen contents can give very different values."], "caution": "Some of these results are doubtful; see the notes after them.", "substrate": {"formula": "Ba3In2O6", "space_group": "I4/mmm", "lattice_lengths_A": [4.193, 4.193, 21.545], "face": "(001)", "cells_in_the_ending": 1, "outer_planes_before_relaxing": "O, Ba at 0.3 Å, In at 2.1 Å, O₂ at 2.5 Å", "on_the_relaxed_bare_face": "each element's outermost atom lies at a depth of 0.0 Å for O, 0.3 Å for Ba and 2.1 Å for In", "hse06_gap_eV": 2.12, "r2scan_rvv10_gap_without_spin_orbit_coupling_eV": 1.33, "spin_orbit_coupling_included": true, "bare_ionisation_energy_eV": 5.06, "bare_electron_affinity_eV": 2.95}, "film": {"formula": "TaMoN", "space_group": "P4/nmm", "lattice_lengths_A": [3.072, 3.072, 7.81], "face": "(001)", "cells_in_the_ending": 1, "outer_planes_before_relaxing": "N, Ta at 0.3 Å, Mo at 2.2 Å", "on_the_relaxed_bare_face": "each element's outermost atom lies at a depth of 0.0 Å for N, 0.4 Å for Ta and 2.3 Å for Mo", "note": "The lattice lengths are the unstrained crystal's, and the bare levels the strained film's.", "bare_work_function_eV": 2.61}, "fit": "2 cells of TaMoN(001) on 1 of Ba₃In₂O₆(001), with [1-10] along [010], in 17.6 Å² and 57 atoms; the film is strained by −3.5% and −3.5% in the plane and +2.6% along its normal", "values": {"electron_barrier_eV": -0.59, "hole_barrier_eV": 2.71, "work_of_separation_J_per_m2": 1.64, "shortest_distance_across_A": 2.06, "interface_dipole_eV": 0.25}, "standard_errors": {"electron_barrier_eV": 0.59, "hole_barrier_eV": 0.59, "interface_dipole_eV": 0.59}, "definitions": {"electron_barrier_eV": "The substrate's conduction edge less the Fermi level.", "hole_barrier_eV": "The Fermi level less the substrate's valence edge.", "work_of_separation_J_per_m2": "The energy to part the interface into two relaxed slabs, with the film still strained.", "shortest_distance_across_A": "The shortest distance between an atom of the substrate and one of the film.", "interface_dipole_eV": "How far joining raises the film's levels against the substrate's, from where a common vacuum level puts them.", "standard_errors": "Rough allowances for tied endings, a field in a slab, charge in r²SCAN's bands or a semimetal's gap on the k-mesh. They aren't statistical, and leave out the method's own error."}, "search": ["the learned potential PET-MAD, with D3's dispersion, relaxed 32 placings, and has a work of separation of 1.71 J/m² for this one", "Ba₃In₂O₆ ends, before relaxing and in one cell of its face, in O, Ba at 0.3 Å, In at 2.1 Å, O₂ at 2.5 Å", "TaMoN ends, before relaxing and in one cell of its face, in N, Ta at 0.3 Å, Mo at 2.2 Å"], "other_endings": [], "bonding": "shortest distance across 2.06 Å (Ta–O, the film's atom first); contacts within 1.17 times their covalent radii and 0.7 Å of both atoms' shortest: Ta–O 5.7 per nm² at 2.06 Å, Ta–Ba 5.7 per nm² at 3.14 Å, N–Ba 17.1 per nm² at 3.31–3.33 Å", "structure": {"cell_A": [[4.193, 0.0, 0.0], [0.0, 4.193, 0.0], [0.0, 0.0, 60.48]], "symbols": "O Ba In O O Ba O O In Ba O O Ba In O O Ba O O In Ba O O Ba In O O Ba O O In Ba O N Ta Mo Mo Ta N N Ta Mo Mo Ta N N Ta Mo Mo Ta N N Ta Mo Mo Ta N", "substrate_atoms": 33, "positions_from_the_learned_potential_A": [[2.09, 2.1, 7.15], [0.0, 4.19, 7.47], [2.1, 2.1, 9.21], [2.1, 0.0, 9.61], [4.19, 2.1, 9.61], [4.19, 4.19, 11.42], [2.1, 0.0, 13.23], [0.0, 2.1, 13.23], [2.1, 2.1, 13.63], [0.0, 0.0, 15.37], [2.1, 2.1, 15.71], [0.0, 0.0, 17.92], [2.1, 2.1, 18.26], [4.19, 4.19, 20.0], [0.0, 2.1, 20.39], [2.1, 0.0, 20.39], [2.1, 2.1, 22.2], [0.0, 2.1, 24.01], [2.1, 0.0, 24.01], [0.0, 0.0, 24.4], [2.1, 2.1, 26.14], [4.19, 4.19, 26.48], [2.1, 2.1, 28.69], [0.0, 0.0, 29.03], [2.1, 2.1, 30.77], [2.1, 0.0, 31.17], [0.0, 2.1, 31.17], [4.19, 0.0, 32.87], [2.09, 4.19, 34.86], [4.19, 2.09, 34.86], [2.09, 2.1, 35.12], [4.18, 0.0, 36.73], [2.12, 2.09, 37.25], [0.02, 4.19, 53.33], [2.12, 4.19, 52.96], [0.02, 4.19, 51.07], [2.12, 4.19, 49.5], [0.03, 4.19, 47.65], [2.12, 4.19, 47.29], [0.03, 4.19, 45.35], [2.12, 4.19, 44.99], [0.02, 4.18, 43.11], [2.12, 4.19, 41.57], [0.03, 4.19, 39.85], [2.12, 4.19, 39.3], [2.12, 2.09, 53.33], [0.02, 2.09, 52.96], [2.12, 2.09, 51.07], [0.02, 2.09, 49.5], [2.12, 2.09, 47.65], [0.03, 2.09, 47.29], [2.12, 2.09, 45.35], [0.03, 2.09, 44.99], [2.12, 2.09, 43.15], [0.02, 2.09, 41.57], [2.12, 2.09, 39.34], [0.02, 2.09, 39.3]], "relaxed_positions_A": [[2.09, 2.1, 7.15], [0.0, 4.19, 7.47], [2.1, 2.1, 9.21], [2.1, 0.0, 9.61], [4.19, 2.1, 9.61], [4.19, 4.19, 11.42], [2.1, 0.0, 13.23], [0.0, 2.1, 13.23], [2.1, 2.1, 13.63], [0.0, 0.0, 15.37], [2.1, 2.1, 15.71], [0.0, 0.0, 17.92], [2.1, 2.1, 18.26], [4.19, 4.19, 20.0], [0.0, 2.1, 20.39], [2.1, 0.0, 20.39], [2.1, 2.1, 22.2], [0.0, 2.1, 24.01], [2.1, 0.0, 24.01], [0.0, 0.0, 24.4], [2.1, 2.1, 26.14], [4.19, 4.19, 26.48], [2.1, 2.1, 28.69], [0.0, 0.0, 29.03], [2.1, 2.1, 30.77], [2.1, 0.0, 31.17], [0.0, 2.1, 31.17], [4.19, 0.0, 32.88], [2.1, 4.19, 34.88], [4.19, 2.1, 34.88], [2.1, 2.1, 35.06], [4.18, 0.0, 36.69], [2.12, 2.09, 37.26], [0.02, 4.19, 53.31], [2.12, 4.19, 52.94], [0.02, 4.19, 51.04], [2.11, 4.19, 49.47], [0.02, 4.19, 47.62], [2.12, 4.19, 47.27], [0.02, 4.19, 45.33], [2.12, 4.19, 44.97], [0.02, 4.19, 43.09], [2.12, 4.19, 41.54], [0.02, 4.19, 39.83], [2.12, 4.19, 39.28], [2.12, 2.09, 53.31], [0.02, 2.09, 52.94], [2.11, 2.09, 51.04], [0.02, 2.09, 49.47], [2.12, 2.09, 47.62], [0.02, 2.09, 47.27], [2.12, 2.09, 45.33], [0.02, 2.09, 44.97], [2.12, 2.09, 43.1], [0.02, 2.09, 41.54], [2.12, 2.09, 39.32], [0.02, 2.09, 39.28]], "largest_force_eV_per_A": 0.041}, "notes_on_the_results": {"warnings": ["The Fermi level has reached r²SCAN's own conduction band, whose carriers hold it back, so the barriers are less sure. The edges are read just behind the relaxed atoms.", "A negative barrier's size isn't reliable, since the edges were corrected after the charge had settled, and the k-mesh misses the band's extremum. It means that there is little or no barrier, and that the other is about the gap."]}, "run_times": ["structure search with the learned potential PET-MAD and D3 (57 atoms): 119 s on 16 vCPUs (AMD EPYC).", "r²SCAN+rVV10 potentials and edges of a bulk crystal in our DFT code (11 atoms): 12 s on 16 vCPUs (AMD EPYC).", "HSE06 band edges of a bulk crystal in our DFT code (11 atoms): 8 s on 16 vCPUs (AMD EPYC).", "r²SCAN+rVV10 relaxation of a slab in our DFT code, 3 runs (24 to 57 atoms): 59 to 574 s each on 16 vCPUs (Intel Xeon).", "r²SCAN+rVV10 single point of a slab in our DFT code, 3 runs (24 to 57 atoms): 61 to 256 s each on 16 vCPUs (Intel Xeon)."]}